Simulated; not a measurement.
{"material": "F-43m ZnTe(110) on Cmcm InI(010)", "family": "junctions of semiconductors and insulators", "design": {"substrate": "InI", "film": "ZnTe", "fit": 1}, "method": "One abrupt interface between two stoichiometric slabs in vacuum, at 0 K, with the film strained to the substrate. Indices are on the axes of each space group's standard setting. Each crystal was relaxed beforehand in r²SCAN+rVV10 in VASP. The learned potential PET-MAD ranked its faces and endings, and with D3 chose the arrangement, and but for magnetic metals and some other magnets set the film's thinning and inner displacements and each slab's far face, which DFT holds as they are. r²SCAN+rVV10 in our DFT code (PAW, 480 eV, dipole correction) relaxed up to 6 Å on each side of the interface, and the same atoms of each slab alone, for up to three pairs of endings. The values are those of the pair with the highest work of separation less the cost of its two cuts, which is the potential's less what the bare slabs gain in DFT. Band edges are those of the unstrained bulk crystals in HSE06, plus any spin–orbit shift from r²SCAN in VASP, lined up by the atoms' potentials in each slab's middle, and followed to the interface along any field there.", "check_against_measurements": {"summary": "The valence offsets were compared with published measurements on 103 pairs, whatever face was measured, and the conduction offsets on 40, many of them derived from measured gaps. They were 0.91 and 0.93 eV off (root mean square). Half of the valence offsets were within 0.38 eV, but 19 missed by over 1 eV, and the worst by 3.9 eV. Sorted afterwards, those with a face that is said to be made neutral by a partly filled plane, or with a warning of a field, did no better than predicting no change, and those with a gap of over 6 eV were about 1.2 eV off. The work and the dipole are unchecked. About a fifth of the library was added after this comparison: most of its magnets, ordered alloys and semimetals, every crystal of over 24 atoms, and those with Pr, Nd or a noble gas.", "properties": {"valence offset": {"bar": "missed, with a mean error in a change of 0.92 eV, against a bar of 0.35 and 1.76 for predicting no change", "least_change_taken_as_resolved": "0.95 eV"}, "conduction offset": {"bar": "missed, with a mean error in a change of 0.70 eV, against a bar of 0.35 and 1.42 for predicting no change", "least_change_taken_as_resolved": "0.95 eV"}}}, "known_limit": "Our DFT code often warns that a k-mesh, which is shifted off Γ, lacks the crystal's symmetry. For 107 bulk crystals with that warning, the HSE06 gaps were within 0.1 eV of VASP's. Its effect on the slabs is untested.", "warnings": ["Nothing tests how far the two crystals would react in time, or whether this interface could be grown. Other faces, endings or oxygen contents can give very different values."], "caution": "Some of these results are doubtful; see the notes after them.", "substrate": {"formula": "InI", "space_group": "Cmcm", "lattice_lengths_A": [4.852, 12.628, 4.711], "face": "(010)", "cells_in_the_ending": 1, "outer_planes_before_relaxing": "In, I at 0.6 Å", "on_the_relaxed_bare_face": "each element's outermost atom lies at a depth of 0.0 Å for In and 0.6 Å for I", "hse06_gap_eV": 1.42, "r2scan_rvv10_gap_without_spin_orbit_coupling_eV": 1.26, "spin_orbit_coupling_included": true, "bare_ionisation_energy_eV": 4.67, "bare_electron_affinity_eV": 3.26}, "film": {"formula": "ZnTe", "space_group": "F-43m", "lattice_lengths_A": [6.085, 6.085, 6.085], "face": "(110)", "cells_in_the_ending": 1, "outer_planes_before_relaxing": "ZnTe, ZnTe at 2.2 Å", "on_the_relaxed_bare_face": "each element's outermost atom lies at a depth of 0.0 Å for Te and 0.7 Å for Zn", "note": "The lattice lengths are the unstrained crystal's, and the bare levels the strained film's.", "hse06_gap_eV": 2.03, "r2scan_rvv10_gap_without_spin_orbit_coupling_eV": 1.83, "spin_orbit_coupling_included": true, "bare_ionisation_energy_eV": 5.38, "bare_electron_affinity_eV": 3.35}, "fit": "5 cells of ZnTe(110) on 6 of InI(010), with [1-1-1] along [102], in 137.1 Å² and 186 atoms; the film is strained by +4.8% and −0.1% in the plane and −1.8% along its normal", "values": {"valence_offset_eV": -0.37, "conduction_offset_eV": 0.25, "work_of_separation_J_per_m2": 0.22, "shortest_distance_across_A": 2.74, "interface_dipole_eV": 0.35, "alignment": "straddling (type I), with the lower conduction edge in InI and the higher valence edge in InI"}, "standard_errors": {}, "definitions": {"valence_offset_eV": "The film's valence edge less the substrate's.", "conduction_offset_eV": "The film's conduction edge less the substrate's.", "work_of_separation_J_per_m2": "The energy to part the interface into two relaxed slabs, with the film still strained.", "shortest_distance_across_A": "The shortest distance between an atom of the substrate and one of the film.", "interface_dipole_eV": "How far joining raises the film's levels against the substrate's, from where a common vacuum level puts them."}, "search": ["the learned potential PET-MAD, with D3's dispersion, relaxed 32 placings, and has a work of separation of 0.23 J/m² for this one", "InI ends, before relaxing and in one cell of its face, in In, I at 0.6 Å", "ZnTe ends, before relaxing and in one cell of its face, in ZnTe, ZnTe at 2.2 Å"], "other_endings": [], "bonding": "shortest distance across 2.74 Å (Zn–I, the film's atom first); contacts within 1.17 times their covalent radii and 0.7 Å of both atoms' shortest: Zn–I 0.7 per nm² at 2.74 Å", "structure": {"cell_A": [[9.422, 4.852, 0.0], [-9.422, 9.704, 0.0], [0.0, 0.0, 56.0]], "symbols": "In I I In In I I In In I I In In I I In In I I In In I I In In I I In In I I In In I I In In I I In In I I In In I I In In I I In In I I In In I I In In I I In In I I In In I I In In I I In In I I In In I I In In I I In In I I In In I I In Zn Te Zn Te Zn Te Zn Te Zn Te Zn Te Zn Te Zn Te Zn Te Zn Te Zn Te Zn Te Zn Te Zn Te Zn Te Zn Te Zn Te Zn Te Zn Te Zn Te Zn Te Zn Te Zn Te Zn Te Zn Te Zn Te Zn Te Zn Te Zn Te Zn Te Zn Te Zn Te Zn Te Zn Te Zn Te Zn Te Zn Te Zn Te Zn Te Zn Te Zn Te Zn Te Zn Te Zn Te Zn Te", "substrate_atoms": 96, "positions_from_the_learned_potential_A": [[-3.52, 9.7, 6.55], [-1.17, 7.28, 7.12], [-3.53, 4.85, 9.76], [-1.18, 7.27, 10.34], [-3.53, 7.28, 12.85], [-1.18, 9.7, 13.44], [-3.53, 7.28, 16.06], [-1.18, 4.85, 16.65], [-3.53, 9.7, 19.17], [-1.18, 7.28, 19.75], [-3.53, 4.85, 22.37], [-1.18, 7.28, 22.96], [-3.54, 7.24, 25.48], [-1.15, 9.64, 26.01], [-3.58, 7.26, 28.59], [-1.47, 4.83, 29.74], [5.9, 4.85, 6.55], [-1.17, 12.13, 7.12], [-3.53, 9.7, 9.76], [-1.18, 12.12, 10.34], [-3.53, 12.13, 12.85], [8.24, 4.85, 13.44], [-3.53, 12.13, 16.06], [-1.18, 9.7, 16.65], [5.89, 4.85, 19.17], [-1.18, 12.13, 19.75], [-3.53, 9.7, 22.37], [-1.18, 12.13, 22.96], [-3.52, 12.08, 25.58], [8.23, 4.83, 26.14], [-3.52, 12.1, 28.8], [-1.2, 9.67, 29.34], [1.19, 4.85, 6.55], [3.54, 2.43, 7.12], [-8.24, 9.7, 9.76], [3.53, 2.42, 10.34], [1.18, 2.43, 12.85], [3.53, 4.85, 13.44], [1.18, 2.43, 16.06], [-5.89, 9.7, 16.65], [1.18, 4.85, 19.17], [3.53, 2.43, 19.75], [-8.24, 9.7, 22.37], [3.53, 2.43, 22.96], [1.14, 2.45, 25.55], [3.52, 4.89, 25.87], [1.13, 2.41, 28.72], [-6.0, 9.73, 29.38], [1.19, 9.7, 6.55], [3.54, 7.28, 7.12], [1.18, 4.85, 9.76], [3.53, 7.27, 10.34], [1.18, 7.28, 12.85], [3.53, 9.7, 13.44], [1.18, 7.28, 16.06], [3.53, 4.85, 16.65], [1.18, 9.7, 19.17], [3.53, 7.28, 19.75], [1.18, 4.85, 22.37], [3.53, 7.28, 22.96], [1.15, 7.23, 25.26], [3.44, 9.62, 26.07], [1.32, 7.34, 30.13], [3.54, 4.76, 29.15], [-8.24, 9.7, 6.55], [-5.88, 7.28, 7.12], [1.18, 9.7, 9.76], [-5.9, 7.27, 10.34], [1.18, 12.13, 12.85], [-5.89, 9.7, 13.44], [1.18, 12.13, 16.06], [3.53, 9.7, 16.65], [-8.24, 9.7, 19.17], [-5.89, 7.28, 19.75], [1.18, 9.7, 22.37], [-5.89, 7.28, 22.96], [1.18, 12.14, 25.52], [-5.9, 9.72, 26.08], [1.15, 12.15, 28.7], [3.59, 9.73, 29.33], [-3.52, 4.85, 6.55], [-1.17, 2.43, 7.12], [5.89, 4.85, 9.76], [-1.18, 2.42, 10.34], [5.89, 7.28, 12.85], [-1.18, 4.85, 13.44], [5.89, 7.28, 16.06], [8.24, 4.85, 16.65], [-3.53, 4.85, 19.17], [-1.18, 2.43, 19.75], [5.89, 4.85, 22.37], [-1.18, 2.43, 22.96], [5.93, 7.29, 25.51], [-1.1, 4.94, 26.22], [5.88, 7.24, 28.61], [8.27, 4.77, 29.39], [2.95, 6.94, 48.73], [-2.54, 7.37, 49.45], [-1.24, 6.68, 47.27], [1.11, 7.92, 47.19], [-3.1, 10.07, 45.07], [-2.64, 7.43, 45.1], [-1.23, 6.68, 42.99], [1.12, 7.91, 42.98], [2.54, 7.16, 40.87], [-2.65, 7.43, 40.87], [-1.23, 6.68, 38.76], [1.12, 7.91, 38.76], [2.54, 7.17, 36.65], [-2.64, 7.42, 36.64], [-1.2, 6.71, 34.51], [1.15, 7.9, 34.51], [2.65, 7.07, 32.5], [-2.55, 7.41, 32.34], [-2.7, 9.85, 48.73], [-8.19, 10.28, 49.45], [-6.89, 9.59, 47.27], [-4.54, 10.83, 47.19], [0.67, 3.28, 45.07], [1.13, 0.63, 45.1], [-6.88, 9.59, 42.99], [-4.54, 10.82, 42.98], [-3.12, 10.07, 40.87], [1.12, 0.64, 40.87], [-6.88, 9.59, 38.76], [-4.54, 10.82, 38.76], [-3.1, 10.06, 36.69], [1.12, 0.65, 36.65], [-6.9, 9.58, 34.54], [-4.56, 10.84, 34.59], [-2.75, 9.9, 33.03], [-8.18, 10.27, 32.33], [1.06, 3.06, 48.73], [5.0, 8.34, 49.45], [6.3, 7.65, 47.27], [-0.78, 4.04, 47.19], [-4.99, 6.19, 45.07], [4.9, 8.4, 45.1], [6.31, 7.65, 42.99], [-0.77, 4.03, 42.98], [0.65, 3.28, 40.87], [4.88, 8.4, 40.87], [6.31, 7.65, 38.76], [-0.77, 4.03, 38.76], [0.65, 3.29, 36.66], [4.89, 8.4, 36.65], [6.27, 7.67, 34.5], [-0.79, 4.04, 34.53], [1.03, 3.07, 32.95], [4.97, 8.38, 32.32], [-4.59, 5.97, 48.73], [-0.65, 11.25, 49.45], [0.65, 10.56, 47.27], [-6.43, 6.95, 47.19], [8.2, 4.25, 45.07], [-0.75, 11.31, 45.1], [0.65, 10.56, 42.99], [-6.42, 6.94, 42.98], [-5.0, 6.19, 40.87], [-0.77, 11.31, 40.87], [0.65, 10.56, 38.76], [-6.42, 6.94, 38.76], [-4.99, 6.19, 36.68], [-0.76, 11.31, 36.64], [0.66, 10.52, 34.52], [-6.45, 6.95, 34.56], [-4.62, 6.0, 32.99], [-0.68, 11.27, 32.34], [-0.82, 13.73, 48.73], [3.12, 4.46, 49.45], [4.42, 3.77, 47.27], [6.76, 5.01, 47.19], [2.55, 7.16, 45.07], [3.01, 4.52, 45.1], [4.42, 3.76, 42.99], [6.77, 5.0, 42.98], [8.19, 4.25, 40.87], [3.0, 4.52, 40.87], [4.42, 3.76, 38.76], [6.77, 5.0, 38.76], [8.2, 4.25, 36.67], [3.0, 4.53, 36.66], [4.44, 3.78, 34.56], [6.77, 5.03, 34.55], [-0.88, 13.78, 32.92], [3.12, 4.46, 32.4]], "relaxed_positions_A": [[-3.52, 9.7, 6.55], [-1.17, 7.28, 7.12], [-3.53, 4.85, 9.76], [-1.18, 7.27, 10.34], [-3.53, 7.28, 12.85], [-1.18, 9.7, 13.44], [-3.53, 7.28, 16.06], [-1.18, 4.85, 16.65], [-3.53, 9.7, 19.17], [-1.18, 7.28, 19.75], [-3.53, 4.85, 22.37], [-1.18, 7.28, 22.96], [-3.54, 7.24, 25.45], [-1.14, 9.64, 26.02], [-3.56, 7.24, 28.57], [-1.4, 4.84, 29.59], [5.9, 4.85, 6.55], [-1.17, 12.13, 7.12], [-3.53, 9.7, 9.76], [-1.18, 12.12, 10.34], [-3.53, 12.13, 12.85], [8.24, 4.85, 13.44], [-3.53, 12.13, 16.06], [-1.18, 9.7, 16.65], [5.89, 4.85, 19.17], [-1.18, 12.13, 19.75], [-3.53, 9.7, 22.37], [-1.18, 12.13, 22.96], [-3.52, 12.08, 25.55], [8.22, 4.85, 26.16], [-3.52, 12.1, 28.83], [-1.21, 9.68, 29.29], [1.19, 4.85, 6.55], [3.54, 2.43, 7.12], [-8.24, 9.7, 9.76], [3.53, 2.42, 10.34], [1.18, 2.43, 12.85], [3.53, 4.85, 13.44], [1.18, 2.43, 16.06], [-5.89, 9.7, 16.65], [1.18, 4.85, 19.17], [3.53, 2.43, 19.75], [-8.24, 9.7, 22.37], [3.53, 2.43, 22.96], [1.15, 2.42, 25.54], [3.54, 4.87, 25.86], [1.17, 2.4, 28.75], [-5.97, 9.72, 29.39], [1.19, 9.7, 6.55], [3.54, 7.28, 7.12], [1.18, 4.85, 9.76], [3.53, 7.27, 10.34], [1.18, 7.28, 12.85], [3.53, 9.7, 13.44], [1.18, 7.28, 16.06], [3.53, 4.85, 16.65], [1.18, 9.7, 19.17], [3.53, 7.28, 19.75], [1.18, 4.85, 22.37], [3.53, 7.28, 22.96], [1.16, 7.24, 25.26], [3.43, 9.63, 26.11], [1.3, 7.35, 30.14], [3.56, 4.81, 29.11], [-8.24, 9.7, 6.55], [-5.88, 7.28, 7.12], [1.18, 9.7, 9.76], [-5.9, 7.27, 10.34], [1.18, 12.13, 12.85], [-5.89, 9.7, 13.44], [1.18, 12.13, 16.06], [3.53, 9.7, 16.65], [-8.24, 9.7, 19.17], [-5.89, 7.28, 19.75], [1.18, 9.7, 22.37], [-5.89, 7.28, 22.96], [1.18, 12.15, 25.52], [-5.89, 9.71, 26.11], [1.11, 12.19, 28.73], [3.56, 9.8, 29.33], [-3.52, 4.85, 6.55], [-1.17, 2.43, 7.12], [5.89, 4.85, 9.76], [-1.18, 2.42, 10.34], [5.89, 7.28, 12.85], [-1.18, 4.85, 13.44], [5.89, 7.28, 16.06], [8.24, 4.85, 16.65], [-3.53, 4.85, 19.17], [-1.18, 2.43, 19.75], [5.89, 4.85, 22.37], [-1.18, 2.43, 22.96], [5.93, 7.32, 25.48], [-1.07, 4.94, 26.24], [5.88, 7.31, 28.61], [8.21, 4.83, 29.38], [2.95, 6.94, 48.75], [-2.53, 7.37, 49.47], [-1.23, 6.68, 47.28], [1.11, 7.92, 47.2], [-3.1, 10.07, 45.09], [-2.63, 7.42, 45.12], [-1.23, 6.67, 43.0], [1.12, 7.91, 43.0], [2.54, 7.16, 40.89], [-2.65, 7.43, 40.89], [-1.23, 6.67, 38.77], [1.12, 7.91, 38.77], [2.54, 7.17, 36.65], [-2.64, 7.42, 36.65], [-1.21, 6.71, 34.5], [1.14, 7.9, 34.52], [2.66, 7.06, 32.51], [-2.56, 7.4, 32.34], [-2.7, 9.85, 48.75], [-8.19, 10.28, 49.47], [-6.88, 9.59, 47.28], [-4.54, 10.83, 47.2], [0.67, 3.28, 45.09], [1.14, 0.63, 45.12], [-6.88, 9.59, 43.0], [-4.53, 10.82, 43.0], [-3.11, 10.07, 40.89], [1.12, 0.63, 40.89], [-6.88, 9.59, 38.77], [-4.53, 10.82, 38.77], [-3.1, 10.05, 36.69], [1.12, 0.64, 36.66], [-6.9, 9.58, 34.53], [-4.56, 10.83, 34.6], [-2.75, 9.89, 33.03], [-8.19, 10.27, 32.34], [1.07, 3.06, 48.75], [5.0, 8.34, 49.47], [6.31, 7.65, 47.28], [-0.77, 4.04, 47.2], [-4.98, 6.19, 45.09], [4.9, 8.4, 45.12], [6.31, 7.64, 43.0], [-0.76, 4.03, 43.0], [0.66, 3.28, 40.89], [4.89, 8.4, 40.89], [6.31, 7.64, 38.77], [-0.76, 4.03, 38.77], [0.65, 3.29, 36.66], [4.89, 8.39, 36.66], [6.26, 7.66, 34.5], [-0.8, 4.05, 34.54], [1.02, 3.07, 32.97], [4.97, 8.36, 32.33], [-4.58, 5.97, 48.75], [-0.65, 11.25, 49.47], [0.65, 10.56, 47.28], [-6.42, 6.95, 47.2], [8.21, 4.25, 45.09], [-0.75, 11.31, 45.12], [0.66, 10.56, 43.0], [-6.42, 6.94, 43.0], [-4.99, 6.19, 40.89], [-0.76, 11.31, 40.89], [0.66, 10.56, 38.77], [-6.42, 6.94, 38.77], [-4.99, 6.18, 36.68], [-0.75, 11.3, 36.65], [0.64, 10.52, 34.51], [-6.45, 6.95, 34.56], [-4.62, 5.99, 32.99], [-0.69, 11.27, 32.34], [-0.81, 13.73, 48.75], [3.12, 4.46, 49.47], [4.42, 3.77, 47.28], [6.77, 5.01, 47.2], [2.55, 7.16, 45.09], [3.02, 4.51, 45.12], [4.43, 3.76, 43.0], [6.77, 5.0, 43.0], [8.2, 4.25, 40.89], [3.01, 4.52, 40.89], [4.43, 3.76, 38.77], [6.77, 5.0, 38.77], [8.2, 4.24, 36.67], [3.0, 4.52, 36.68], [4.42, 3.78, 34.56], [6.76, 5.02, 34.57], [-0.89, 13.78, 32.94], [3.11, 4.44, 32.4]], "largest_force_eV_per_A": 0.069}, "notes_on_the_results": {"warnings": ["The joined cell has rearranged, moving an atom of I in InI by 1.5 Å, and another search could end elsewhere."]}, "run_times": ["structure search with the learned potential PET-MAD and D3 (186 atoms): 255 s on 16 vCPUs (Intel Xeon).", "r²SCAN+rVV10 potentials and edges of a bulk crystal in our DFT code, 2 runs (2 to 4 atoms): 4 s each on 16 vCPUs (AMD EPYC).", "HSE06 band edges of a bulk crystal in our DFT code, 2 runs (2 to 4 atoms): 8 to 26 s each on 16 vCPUs (AMD EPYC, Intel Xeon).", "r²SCAN+rVV10 relaxation of a slab in our DFT code, 3 runs (90 to 186 atoms): 75 to 939 s each on 16 vCPUs (AMD EPYC, Intel Xeon).", "r²SCAN+rVV10 single point of a slab in our DFT code, 3 runs (90 to 186 atoms): 77 to 385 s each on 16 vCPUs (AMD EPYC)."]}